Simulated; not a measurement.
{"film": "amorphous In–Ga–Zn oxide (In:Ga:Zn = 1:3:2)", "defect": "one added O", "series": "Added O atoms in amorphous In–Ga–Zn oxide (In:Ga:Zn = 1:3:2), from site to site", "method": "Plane-wave PAW DFT in our DFT code, at the one k-point (¼, ¼, ¼) and at the film's own fixed lattice. r²SCAN found the structures, with the middle of a smooth cutoff at 330 eV in the searches and then at 540 eV. HSE06, DD-PBE0 and HISS are single points at those structures, at 510 eV. DD-PBE0 has 1/ε∞ = 0.294 of exact exchange, by the film's calculated ε∞, and HISS is a double range-separated hybrid. An even number of electrons was relaxed without spin, and then tested for a lower magnetic state in r²SCAN, but in the hybrids only at a peroxide's saddles with a narrow gap. \"HSE06, relaxed\" is no single point, but has each structure converged again in HSE06. At each charge DFT relaxed starting structures about the site. Where a first round of those gave a form of the wanted sort, with an even number of electrons, a learned potential proposed more. The lowest form of that sort was taken, which needn't be the lowest in the cell. Where hops were searched, it then settled, step by step, into any lower minimum that it reaches with its charge kept, either over less than 0.2 eV or, if that minimum is no hop away, by a way no higher than its lowest hop. The film wasn't annealed about it. At −2 the added O is an oxide ion like the rest, and is taken to be the one that is left over when all O are matched to the perfect film's sites by the least movement. At 0 two O are bonded, as a peroxide. The first starts lay within about 3.5 Å of the chosen O, and were followed wherever they relaxed to. The charge −1, which has one hole within 4.2 Å of the added O, was searched from their forms. A single hole counts as trapped if two atoms have at least 0.45 of its spin in r²SCAN, by Hirshfeld's moments. r²SCAN tends to spread a hole, and to distort the film too little about it. It may find none where a hybrid would, and the hybrids' single points may bind one too weakly. That, or a missed form, would make the correlation energy U too low. So a hole was also relaxed in HSE06 directly, with the metals pushed back from one O near the defect, and the spin set there. It began from r²SCAN's lowest minimum, or from the form with no hole, and r²SCAN's starts may include its result. In \"HSE06, relaxed\", levels and comparisons between sites take the lower of the two forms, unless that hole went over 4.2 Å away. Where it's over 0.1 eV the lower, those comparisons leave out the other methods' values that involve this charge, as a film's means always do. They leave out those values in every method where HSE06's hole didn't stay at the defect, and r²SCAN's lies over 0.2 eV above one that spread or went elsewhere. A hop moves the defect by over 1.5 Å, or changes which anions are bonded to each other. It keeps its charge all the way, and in r²SCAN has a barrier back of at least 0.15 eV. Ways on which the charge leaves for a band weren't aimed at, and don't count. An oxide ion often moves by pushing on the next, so any O within 3 Å of it may make that move. But where the spare's own place moves no more than 1.5 Å, it's called a rearrangement, and isn't ranked among the ion's hops. A peroxide's paths were searched without spin, so a lower one on which its two holes part would be missed. A hop's barrier is r²SCAN's highest saddle over the start, with no zero-point energy or correction for images. Where it has several, those within 0.1 eV of that one were tested too, and some lower ones, as where its prefactor is large. So was every saddle at which a peroxide's bond is over 1.6 Å long, or shared with a third O, as the hybrids raise those. Its rate adds the waiting time over any of them that lengthens the wait by a quarter or more in some method. An untested one may still be the slowest. A rate is along that one way, and counts no time in any minimum but the start. A hop's end may fall further. A single hop may be undone, so these aren't the activation energies of diffusion. Climbing-image nudged elastic bands (NEBs) ran towards the likeliest neighbouring minima. A saddle was sought at each hump, and any that converged was relaxed down both sides, until saddles, or NEBs with no hump, joined the two ends, or a few rounds had run. The lowest hops found are given, with each sort of end in turn. Rates are from harmonic transition-state theory with quantum modes and no thermal expansion, times Skodje and Truhlar's tunnelling factor for a parabolic barrier. A prefactor is one saddle's rate divided by exp(−barrier/kT), so it includes the zero-point energy, which the barrier leaves out. Every method's rate has r²SCAN's prefactor, in which any other mode within 15 cm⁻¹ of zero counts as 15. The modes are the whole cell's, at the lower cutoff. Structures and charges are r²SCAN's. A way that was still unjoined after a few rounds of NEBs was dropped, unless those put it under every joined hop, in which case more were run. In, Ga and Zn count as bonded to O, F or N within 2.65, 2.35 and 2.5 Å, and to Cl within 0.35 more. Two anions are bonded within 2.1 Å, or 2.3 with Cl. A metal's count of O leaves out an added O₂. Its bond to O is broken or made if it passes that length by 0.15 Å on both sides.", "film's_making": "The film is modelled by 8 cubic, periodic and stoichiometric cells of 168 atoms, with no surface and no hydrogen of their own. A learned potential cooled each from a melt, at 10 K/ps from 1,900 to 700 K, at no pressure. r²SCAN relaxed the cells to zero pressure, though a cube keeps a shear stress of about 1 GPa, and aged them: it put a vacancy (neutral, and +2) or a proton at each O, or a hydride beside each metal atom, relaxed, undid that and relaxed again, and kept any form that was over 0.04 eV lower with no O–O or metal–metal bond. A wider search can still find lower ones. A sputtered or ALD film isn't made so, and its structure may differ.", "known_errors": "At 14 sites of seven such defects in two compositions, r²SCAN's search was repeated with about twice the starts and paths. Two, of F and Cl in an O's place, found lower starts and hadn't ended. Of the others' 14 lowest barriers, eight stayed within 0.05 eV, and six fell, by 3 to 23%, so a lower hop is often missed. Converged again in cells four times as large, in r²SCAN at the lower cutoff, 13 barriers moved by 0.06 eV (root mean square; 4% of their mean), and one of them by about 20%. Another, which moves 26 atoms, didn't converge there. At the same structures, 94 r²SCAN barriers, none of them O₂'s, differed in VASP by 0.05 eV (root mean square; 4% of their mean), and the oxide ion's by 9%. Against the RPA at the same structures, 131 barriers of F, Cl, N₂ and the oxide ion differed by 8% in r²SCAN, 4% in HSE06, 5% in DD-PBE0 and 14% in HISS (root mean squares, over their mean of 1.3 eV). But 31 of a peroxide were on average 5% under the RPA's in r²SCAN, and 28% over it in HSE06, 33% in DD-PBE0 and 55% in HISS. These defects' prefactors weren't tested, and nor was the harmonic approximation.", "lab_check": "We know of no measured barrier or rate that is surely this defect's, so these values are unchecked.", "cell": {"atoms": "In12 Ga36 Zn24 O96", "side_Å": 12.92, "film's_density_g/cm³": 5.48}, "site": "cell 4, site 157, an O that was chosen at random, apart from its cell's others", "charges": [{"charge": "−2", "start": {"it_is": "an oxide ion", "its_anions": [{"atom": "O", "its_metals_(and_how_many_O_each_has)": "Ga at 1.90 Å (5 O), Zn at 2.03 Å (4 O), Ga at 2.05 Å (5 O), Ga at 2.09 Å (5 O)", "Bader_charge_e": -1.33}]}, "other_charges'_lowest_forms,_with_electrons_at_the_conduction_edge": {"0": {"away_Å": 4.9, "over_this_start,_with_that_move_but_no_barrier_eV": {"r²SCAN": 2.04, "HSE06": 2.38, "DD-PBE0": 3.32, "HISS": 3.04, "HSE06, relaxed": 2.43}}, "−1": {"away_Å": 0.1, "over_this_start,_with_that_move_but_no_barrier_eV": {"r²SCAN": 1.32, "HSE06": 1.79, "DD-PBE0": 2.3, "HISS": 2.28, "HSE06, relaxed": 1.78}}}, "search": "22 relaxations at neighbouring places, 14 NEBs and 16 saddles, some of which may be the same", "hops": [{"hop": "the spare oxide ion moves on", "the_spare's_place_moves,_whichever_O_takes_it,_by_Å": 1.93, "saddles_on_the_way": 2, "film's_change": {"furthest_move": "O by 1.93 Å", "move_over_0.5_Å": "4 O and 3 Zn", "bonds_broken": "2 Ga–O and 4 Zn–O", "bonds_made": "5 Zn–O"}, "saddle": {"its_unstable_mode_moves_most": "O", "moving_O's_metals": "Ga at 1.81 Å (5 O), Ga at 1.88 Å (5 O), In at 2.05 Å (5 O)", "atoms_within_3.5_Å_of_the_moving_O_xyz": "O 0.00 0.00 0.00; Ga -0.80 1.61 -0.20; Ga -1.26 -1.30 0.51; In 1.79 -0.99 -0.04; O -2.10 0.60 0.94; O 0.32 -2.45 0.43; O 1.71 -0.42 -2.06; O 0.60 2.30 -1.40; O -0.05 2.70 1.20; O 2.73 0.53 1.09; O -2.21 -1.91 -1.09; Zn -0.81 1.62 2.64; Zn 1.89 2.43 0.88; Ga 1.59 1.34 -2.60", "imaginary_wavenumber_cm⁻¹": 79}, "end": {"it_is": "an oxide ion", "its_anions": [{"atom": "O", "its_metals_(and_how_many_O_each_has)": "Ga at 1.92 Å (5 O), Zn at 1.94 Å (4 O), Zn at 2.06 Å (5 O), Zn at 2.21 Å (5 O)", "Bader_charge_e": -1.31}]}, "end_over_the_start_eV": {"r²SCAN": 0.54, "HSE06": 0.52, "DD-PBE0": 0.49, "HISS": 0.44, "HSE06, relaxed": 0.52}, "barrier_eV": {"r²SCAN": 0.71, "HSE06": 0.7, "DD-PBE0": 0.68, "HISS": 0.67, "HSE06, relaxed": 0.7}, "barrier's_range_across_methods": {"eV": 0.05, "percent_of_their_mean": 7}, "zero-point_change_eV": 0.0, "other_saddles_that_slow_it": [{"over_r²SCAN's_highest_eV": {"r²SCAN": -0.01, "HSE06": -0.02, "DD-PBE0": -0.03, "HISS": -0.03}, "imaginary_wavenumber_cm⁻¹": 79, "zero-point_change_eV": 0.0, "prefactor_THz": {"100 °C": 9.4, "250 °C": 10.0, "400 °C": 10.0}}], "rates": {"100 °C": {"prefactor_THz": 9.8, "log10_of_the_rate_per_second": {"r²SCAN": 3.2, "HSE06": 3.4, "DD-PBE0": 3.6, "HISS": 3.9, "HSE06, relaxed": 3.4}, "range_in_decades": 0.7}, "250 °C": {"prefactor_THz": 11.0, "log10_of_the_rate_per_second": {"r²SCAN": 5.9, "HSE06": 6.1, "DD-PBE0": 6.3, "HISS": 6.4, "HSE06, relaxed": 6.1}, "range_in_decades": 0.5}, "400 °C": {"prefactor_THz": 11.0, "log10_of_the_rate_per_second": {"r²SCAN": 7.5, "HSE06": 7.6, "DD-PBE0": 7.7, "HISS": 7.9, "HSE06, relaxed": 7.6}, "range_in_decades": 0.4}}, "notes": ["Its rates count the other saddle given too, while the barrier and the prefactor beside them are those of r²SCAN's highest alone. A height over it is from single points at both saddles, as the search left them, with spin tested only at a narrow gap. Relaxed HSE06 takes HSE06's."]}, {"hop": "the spare oxide ion moves on", "the_spare's_place_moves,_whichever_O_takes_it,_by_Å": 3.63, "saddles_on_the_way": 1, "film's_change": {"furthest_move": "O by 1.77 Å", "move_over_0.5_Å": "3 O, 1 In and 2 Zn", "bonds_broken": "2 In–O, 3 Ga–O and 3 Zn–O", "bonds_made": "1 In–O, 1 Ga–O and 4 Zn–O"}, "saddle": {"its_unstable_mode_moves_most": "In", "moving_O's_metals": "Zn at 1.93 Å (4 O), Ga at 1.97 Å (5 O), In at 2.21 Å (5 O)", "atoms_within_3.5_Å_of_the_moving_O_xyz": "O 0.00 0.00 0.00; Zn -0.47 1.79 0.56; Ga -1.36 -0.67 -1.26; In 1.51 -0.10 -1.61; O 0.11 -1.55 -2.02; In 0.74 -1.84 2.07; O -1.78 1.03 -2.01; O 0.82 1.95 2.07; O -2.71 -1.19 -0.01; O 2.51 -0.82 1.47; O -2.06 1.48 1.66; Zn 2.59 1.07 1.19; O 2.52 1.53 -0.76; O -0.19 3.30 -0.65; Zn -0.37 1.00 3.26; O 1.52 -3.10 0.53; Ga -3.26 0.08 1.25", "imaginary_wavenumber_cm⁻¹": 90}, "end": {"it_is": "an oxide ion", "its_anions": [{"atom": "O", "its_metals_(and_how_many_O_each_has)": "Zn at 2.02 Å (5 O), Ga at 2.07 Å (5 O), In at 2.13 Å (5 O), In at 2.36 Å (5 O)", "Bader_charge_e": -1.31}]}, "end_over_the_start_eV": {"r²SCAN": 0.66, "HSE06": 0.67, "DD-PBE0": 0.66, "HISS": 0.55, "HSE06, relaxed": 0.66}, "barrier_eV": {"r²SCAN": 1.0, "HSE06": 1.04, "DD-PBE0": 1.06, "HISS": 1.01, "HSE06, relaxed": 1.03}, "barrier's_range_across_methods": {"eV": 0.05, "percent_of_their_mean": 5}, "zero-point_change_eV": -0.01, "rates": {"100 °C": {"prefactor_THz": 140.0, "log10_of_the_rate_per_second": {"r²SCAN": 0.6, "HSE06": 0.1, "DD-PBE0": -0.1, "HISS": 0.5, "HSE06, relaxed": 0.2}, "range_in_decades": 0.7}, "250 °C": {"prefactor_THz": 160.0, "log10_of_the_rate_per_second": {"r²SCAN": 4.5, "HSE06": 4.2, "DD-PBE0": 4.0, "HISS": 4.5, "HSE06, relaxed": 4.3}, "range_in_decades": 0.5}, "400 °C": {"prefactor_THz": 170.0, "log10_of_the_rate_per_second": {"r²SCAN": 6.7, "HSE06": 6.4, "DD-PBE0": 6.3, "HISS": 6.7, "HSE06, relaxed": 6.5}, "range_in_decades": 0.4}}}], "barriers_of_the_other_hops_that_were_found,_in_r²SCAN_at_the_lower_cutoff_eV": [1.61, 1.61, 1.64, 1.8]}, {"charge": "0", "start": {"it_is": "a peroxide ion", "bonds": ["O–O at 1.469 Å"], "its_anions": [{"atom": "O", "its_metals_(and_how_many_O_each_has)": "Ga at 1.87 Å (4 O), Zn at 2.05 Å (4 O)", "Bader_charge_e": -0.73}, {"atom": "O", "its_metals_(and_how_many_O_each_has)": "Zn at 2.07 Å (5 O), In at 2.14 Å (5 O)", "Bader_charge_e": -0.69}]}, "other_charges'_lowest_forms,_with_electrons_at_the_conduction_edge": {"−1": {"away_Å": 5.0, "over_this_start,_with_that_move_but_no_barrier_eV": {"r²SCAN": -0.71, "HSE06": -0.59, "DD-PBE0": -1.02, "HISS": -0.76, "HSE06, relaxed": -0.65}}, "−2": {"away_Å": 4.9, "over_this_start,_with_that_move_but_no_barrier_eV": {"r²SCAN": -2.04, "HSE06": -2.38, "DD-PBE0": -3.32, "HISS": -3.04, "HSE06, relaxed": -2.43}}}, "search": "36 relaxations at neighbouring places, 19 NEBs and 19 saddles, some of which may be the same", "hops": [{"hop": "the O–O bond passes to another pair of O", "saddles_on_the_way": 1, "film's_change": {"furthest_move": "O by 2.71 Å", "move_over_0.5_Å": "3 O", "bonds_broken": "1 In–O, 1 Ga–O and 1 Zn–O", "bonds_made": "1 In–O and 1 Ga–O"}, "saddle": {"its_unstable_mode_moves_most": "O", "bonds": ["O–O at 1.987 Å", "O–O at 1.958 Å"], "its_anions": [{"atom": "O", "its_metals_(and_how_many_O_each_has)": "Ga at 1.87 Å (4 O), Zn at 2.04 Å (4 O), In at 2.28 Å (6 O)", "Bader_charge_e": -1.07}, {"atom": "O", "its_metals_(and_how_many_O_each_has)": "Ga at 1.94 Å (4 O), Ga at 2.02 Å (5 O), Zn at 2.13 Å (5 O)", "Bader_charge_e": -1.02}, {"atom": "O", "its_metals_(and_how_many_O_each_has)": "Ga at 2.01 Å (5 O), Zn at 2.09 Å (5 O), In at 2.40 Å (6 O)", "Bader_charge_e": -0.68}], "moving_O's_metals": "Ga at 2.01 Å (5 O), Zn at 2.09 Å (5 O), In at 2.40 Å (6 O)", "atoms_within_3.5_Å_of_the_moving_O_xyz": "O 0.00 0.00 0.00; O -1.90 -0.35 0.31; O 1.98 0.04 -0.15; Ga -0.88 0.76 1.64; Zn -1.27 0.14 -1.66; In 1.12 -1.98 -0.79; O -0.73 -1.86 -1.66; O 0.61 0.67 2.68; O 0.96 -2.43 1.23; O -1.22 2.01 -1.71; Zn 2.30 0.68 1.75; Ga -2.11 -2.13 -0.43; O -1.06 2.58 1.22", "imaginary_wavenumber_cm⁻¹": 272}, "end": {"it_is": "a peroxide ion", "bonds": ["O–O at 1.505 Å"], "its_anions": [{"atom": "O", "its_metals_(and_how_many_O_each_has)": "Ga at 1.92 Å (4 O), Zn at 2.12 Å (4 O)", "Bader_charge_e": -0.68}, {"atom": "O", "its_metals_(and_how_many_O_each_has)": "Ga at 1.86 Å (4 O)", "Bader_charge_e": -0.73}]}, "end_over_the_start_eV": {"r²SCAN": -0.2, "HSE06": -0.21, "DD-PBE0": -0.23, "HISS": -0.25, "HSE06, relaxed": -0.21}, "barrier_eV": {"r²SCAN": 1.1, "HSE06": 1.55, "DD-PBE0": 1.65, "HISS": 1.91, "HSE06, relaxed": 1.54}, "barrier's_range_across_methods": {"eV": 0.81, "percent_of_their_mean": 52}, "zero-point_change_eV": -0.03, "rates": {"100 °C": {"prefactor_THz": 12.0, "log10_of_the_rate_per_second": {"r²SCAN": -1.8, "HSE06": -7.9, "DD-PBE0": -9.2, "HISS": -12.8, "HSE06, relaxed": -7.8}, "range_in_decades": 11.0}, "250 °C": {"prefactor_THz": 10.0, "log10_of_the_rate_per_second": {"r²SCAN": 2.4, "HSE06": -1.9, "DD-PBE0": -2.9, "HISS": -5.4, "HSE06, relaxed": -1.9}, "range_in_decades": 7.8}, "400 °C": {"prefactor_THz": 9.2, "log10_of_the_rate_per_second": {"r²SCAN": 4.7, "HSE06": 1.4, "DD-PBE0": 0.6, "HISS": -1.4, "HSE06, relaxed": 1.4}, "range_in_decades": 6.1}}}], "barriers_of_the_other_hops_that_were_found,_in_r²SCAN_at_the_lower_cutoff_eV": [1.27, 1.28, 1.38, 1.6, 1.64, 1.68, 1.98, 2.21], "notes": ["r²SCAN's search also met a minimum 0.20 eV under the start, with the defect 3.5 Å away and 3 of the atoms moved by over 0.5 Å.", "In r²SCAN, HSE06, DD-PBE0, HISS and relaxed HSE06, another charge's lowest form lies under the top of every hop that was found, so it may sooner change its charge in a film that has free electrons. Doing so in place may take more."]}], "note_on_the_runs": "A run of rough relaxations has up to four, with the time of all and the steps of the longest.", "run_times": ["rough r²SCAN relaxations of a search, in our DFT code, 15 runs (169 atoms): 383 to 1,854 s each on 4 vCPUs (AMD EPYC, Intel Xeon).", "rough r²SCAN bands, with their saddles and descents, in our DFT code, 33 runs (169 atoms): 332 to 4,377 s each on 4 vCPUs (AMD EPYC, Intel Xeon).", "r²SCAN saddle search and single point, in our DFT code, 3 runs (169 atoms): 276 to 420 s each on 8 vCPUs (AMD EPYC, Intel Xeon).", "single points in HSE06, DD-PBE0, HISS, with the search for lower states, in our DFT code, 5 runs (169 atoms): 42 to 48 s each on one H100.", "HSE06 saddle search and single point, in our DFT code, 3 runs (169 atoms): 28 to 32 s each on one H100.", "r²SCAN relaxation and single point, in our DFT code, 3 runs (169 atoms): 163 to 502 s each on 8 vCPUs (AMD EPYC, Intel Xeon).", "single points in HSE06, DD-PBE0, HISS, with the search for lower states, in our DFT code (169 atoms): 1,965 s on 16 vCPUs (Intel Xeon).", "HSE06 relaxation and single point, in our DFT code, 3 runs (169 atoms): 23 to 25 s each on one H100.", "the whole cell's rough r²SCAN force constants, by finite differences, in our DFT code, 5 runs (169 atoms): 11,243 to 20,008 s each on 4 vCPUs (AMD EPYC, Intel Xeon).", "the whole cell's rough r²SCAN force constants, by finite differences, in our DFT code (169 atoms): 200 s on one H100.", "single points in r²SCAN, HSE06, DD-PBE0, HISS, with the search for lower states, in our DFT code, 2 runs (169 atoms): 45 to 83 s each on one H100."]}